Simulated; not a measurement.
{"film": "amorphous InGaZnO₄ of low density (5.24 g/cm³)", "defect": "one F in place of an O", "series": "F atoms in place of O in amorphous InGaZnO₄ of low density (5.24 g/cm³), from site to site", "method": "Plane-wave PAW DFT in our DFT code, at the one k-point (¼, ¼, ¼) and at the film's own fixed lattice. r²SCAN found the structures, with the middle of a smooth cutoff at 330 eV in the searches and then at 540 eV. HSE06, DD-PBE0 and HISS are single points at those structures, at 510 eV. DD-PBE0 has 1/ε∞ = 0.307 of exact exchange, by the film's calculated ε∞, and HISS is a double range-separated hybrid. An even number of electrons was relaxed without spin, and then tested for a lower magnetic state in r²SCAN, but not in the hybrids. \"HSE06, relaxed\" is no single point, but has each structure converged again in HSE06. At each charge DFT relaxed starting structures about the site. Where a first round of those gave a form of the wanted sort, with an even number of electrons, a learned potential proposed more. The lowest form of that sort was taken, which needn't be the lowest in the cell. Where hops were searched, it then settled, step by step, into any lower minimum that it reaches with its charge kept, either over less than 0.2 eV or, if that minimum is no hop away, by a way no higher than its lowest hop. The film wasn't annealed about it. At +1 it's the ion F⁻ at the chosen O's site, or within 2.5 Å of it. At −1, r²SCAN searched for a form that traps two further electrons on metals, of which one lies within 4.2 Å of that site or of the ion. Where there is none, or the level (+1/−1) lies over the conduction edge, it's a shallow donor as far as this search shows, and any such trap is at most metastable. Its starts had the ion at or beside its site, so that form and level are for an ion that has had no time to diffuse away. Parting into a neutral vacancy and a distant ion is often lower, and is estimated apart, where both were calculated. That adds the vacancy's formation energy to that of the added ion that is its cell's lowest in r²SCAN, with no interaction or barrier. Charge 0 wasn't searched, since all three traps of one electron that we tested gave it to the band in a larger cell. A hop moves the defect by over 1.5 Å, or changes which anions are bonded to each other. It keeps its charge all the way, and in r²SCAN has a barrier back of at least 0.15 eV. Ways on which the charge leaves for a band weren't aimed at, and don't count. A move of under 2.5 Å counts only if the ion both loses a metal and gains one. Changing places with an O was hardly searched. A hop may only cross the void that it's in, and leaving that can take several times as much, so the lowest doesn't show how mobile it is. Its hops were aimed at places between the film's atoms. Most leave its own site vacant, though an O may move in. Those by way of a second vacancy, which may be far lower, weren't searched. A hop's barrier is r²SCAN's highest saddle over the start, with no zero-point energy or correction for images. Where it has several, those within 0.1 eV of that one were tested too, and some lower ones, as where its prefactor is large. Its rate adds the waiting time over any of them that lengthens the wait by a quarter or more in some method. An untested one may still be the slowest. A rate is along that one way, and counts no time in any minimum but the start. A hop's end may fall further. A single hop may be undone, so these aren't the activation energies of diffusion. Climbing-image nudged elastic bands (NEBs) ran towards the likeliest neighbouring minima. A saddle was sought at each hump, and any that converged was relaxed down both sides, until saddles, or NEBs with no hump, joined the two ends, or a few rounds had run. The lowest hops found are given, with each sort of end in turn. Rates are from harmonic transition-state theory with quantum modes and no thermal expansion, times Skodje and Truhlar's tunnelling factor for a parabolic barrier. A prefactor is one saddle's rate divided by exp(−barrier/kT), so it includes the zero-point energy, which the barrier leaves out. Every method's rate has r²SCAN's prefactor, in which any other mode within 15 cm⁻¹ of zero counts as 15. The modes are the whole cell's, at the lower cutoff. Structures and charges are r²SCAN's. A way that was still unjoined after a few rounds of NEBs was dropped, unless those put it under every joined hop, in which case more were run. In, Ga and Zn count as bonded to O, F or N within 2.65, 2.35 and 2.5 Å, and to Cl within 0.35 more. Two anions are bonded within 2.1 Å, or 2.3 with Cl. A metal's count of O leaves out an added O₂. Its bond to O is broken or made if it passes that length by 0.15 Å on both sides.", "film's_making": "The film is modelled by 8 cubic, periodic and stoichiometric cells of 168 atoms, with no surface and no hydrogen of their own. A learned potential cooled each from a melt, at 10 K/ps from 1,900 to 700 K, in a swollen box that it then released, which left it less dense, with wider voids. r²SCAN relaxed the cells to zero pressure, though a cube keeps a shear stress of about 1 GPa, and aged them: it put a vacancy (neutral, and +2) or a proton at each O, or a hydride beside each metal atom, relaxed, undid that and relaxed again, and kept any form that was over 0.04 eV lower with no O–O or metal–metal bond. A wider search can still find lower ones. A sputtered or ALD film isn't made so, and its structure may differ.", "known_errors": "At 14 sites of seven such defects in two compositions, r²SCAN's search was repeated with about twice the starts and paths. Two, of F and Cl in an O's place, found lower starts and hadn't ended. Of the others' 14 lowest barriers, eight stayed within 0.05 eV, and six fell, by 3 to 23%, so a lower hop is often missed. Converged again in cells four times as large, in r²SCAN at the lower cutoff, 13 barriers moved by 0.06 eV (root mean square; 4% of their mean), and one of them by about 20%. Another, which moves 26 atoms, didn't converge there. At the same structures, 94 r²SCAN barriers, none of them O₂'s, differed in VASP by 0.05 eV (root mean square; 4% of their mean), and the oxide ion's by 9%. Against the RPA at the same structures, 131 barriers of F, Cl, N₂ and the oxide ion differed by 8% in r²SCAN, 4% in HSE06, 5% in DD-PBE0 and 14% in HISS (root mean squares, over their mean of 1.3 eV). These defects' prefactors weren't tested, and nor was the harmonic approximation.", "lab_check": "We know of no measured barrier or rate that is surely this defect's, so these values are unchecked.", "cell": {"atoms": "In24 Ga24 Zn24 O96", "side_Å": 13.11, "film's_density_g/cm³": 5.24}, "site": "cell 2, site 87 (In2Zn), an O that was chosen at random, apart from its cell's others", "charges": [{"charge": "+1", "start": {"it_is": "a fluoride ion", "its_anions": [{"atom": "F", "its_metals_(and_how_many_O_each_has)": "In at 2.09 Å (4 O), In at 2.14 Å (5 O)", "Bader_charge_e": -0.78}]}, "search": "36 relaxations at neighbouring places, 20 NEBs and 24 saddles, some of which may be the same", "hops": [{"hop": "F moves to another place", "its_move_Å": 3.42, "its_metals": {"kept": "none", "lost": "In2", "gained": "Ga2"}, "from_its_site_at_the_start_and_the_end_Å": [0.5, 3.0], "an_O_ends_within_1_Å_of_where_it_was": false, "saddles_on_the_way": 3, "film's_change": {"furthest_move": "F by 3.42 Å", "move_over_0.5_Å": "1 F, 8 O, 3 Zn, 2 Ga and 3 In", "bonds_broken": "4 In–O, 2 Ga–O and 4 Zn–O", "bonds_made": "5 In–O, 2 Ga–O and 2 Zn–O"}, "saddle": {"its_unstable_mode_moves_most": "F", "its_anions": [{"atom": "F", "its_metals_(and_how_many_O_each_has)": "Ga at 2.07 Å (5 O), Zn at 2.19 Å (4 O)", "Bader_charge_e": -0.82}], "atoms_within_3.5_Å_of_the_moving_F_xyz": "F 0.00 0.00 0.00; Ga 0.51 -1.83 0.84; Zn -1.66 0.60 -1.31; O 1.64 -1.85 -0.82; Ga 2.50 -0.31 -0.93; O -0.41 2.27 -1.40; O -1.04 -1.43 2.16; O -0.84 -2.65 -0.29; O 1.90 -1.07 2.02; O -3.04 -0.23 -0.09; Zn -2.32 -1.86 0.77; In -0.08 -2.22 -2.12; O -1.22 -0.59 -2.78; O 0.02 1.52 2.73; O 2.68 1.54 -0.97; Ga -0.99 0.04 3.16; Ga 1.37 2.75 -1.50", "imaginary_wavenumber_cm⁻¹": 56}, "end": {"it_is": "a fluoride ion", "its_anions": [{"atom": "F", "its_metals_(and_how_many_O_each_has)": "Ga at 1.90 Å (4 O), Ga at 2.19 Å (5 O)", "Bader_charge_e": -0.79}]}, "end_over_the_start_eV": {"r²SCAN": 0.71, "HSE06": 0.66, "DD-PBE0": 0.67, "HISS": 0.62, "HSE06, relaxed": 0.67}, "barrier_eV": {"r²SCAN": 1.13, "HSE06": 1.18, "DD-PBE0": 1.23, "HISS": 1.27, "HSE06, relaxed": 1.18}, "barrier's_range_across_methods": {"eV": 0.14, "percent_of_their_mean": 12}, "zero-point_change_eV": -0.02, "rates": {"100 °C": {"prefactor_THz": 13.0, "log10_of_the_rate_per_second": {"r²SCAN": -2.1, "HSE06": -2.8, "DD-PBE0": -3.5, "HISS": -4.0, "HSE06, relaxed": -2.9}, "range_in_decades": 1.9}, "250 °C": {"prefactor_THz": 12.0, "log10_of_the_rate_per_second": {"r²SCAN": 2.2, "HSE06": 1.8, "DD-PBE0": 1.2, "HISS": 0.9, "HSE06, relaxed": 1.7}, "range_in_decades": 1.3}, "400 °C": {"prefactor_THz": 12.0, "log10_of_the_rate_per_second": {"r²SCAN": 4.6, "HSE06": 4.3, "DD-PBE0": 3.9, "HISS": 3.6, "HSE06, relaxed": 4.2}, "range_in_decades": 1.0}}, "notes": ["Much of the cell rearranges on the way, so its barrier and prefactor may depend strongly on the cell's size."]}], "barriers_of_the_other_hops_that_were_found,_in_r²SCAN_at_the_lower_cutoff_eV": [2.15, 2.24, 2.3, 3.5]}], "note_on_the_runs": "A run of rough relaxations has up to four, with the time of all and the steps of the longest.", "run_times": ["rough r²SCAN relaxations of a search, in our DFT code, 10 runs (168 atoms): 478 to 1,787 s each on 4 vCPUs (AMD EPYC, Intel Xeon).", "rough r²SCAN bands, with their saddles and descents, in our DFT code, 20 runs (168 atoms): 266 to 6,307 s each on 4 vCPUs (AMD EPYC, AMD EPYC 9755, Intel Xeon).", "r²SCAN saddle search and single point, in our DFT code (168 atoms): 345 s on 8 vCPUs (AMD EPYC 9755).", "single points with the search for lower states, in our DFT code, with no result as it stopped with an error: 3 s on one H100.", "single points in HSE06, DD-PBE0, HISS, with the search for lower states, in our DFT code (168 atoms): 989 s on 16 vCPUs (AMD EPYC).", "HSE06 saddle search and single point, in our DFT code (168 atoms): 38 s on one H100.", "r²SCAN relaxation and single point, in our DFT code (168 atoms): 362 s on 8 vCPUs (Intel Xeon).", "single points in HSE06, DD-PBE0, HISS, with the search for lower states, in our DFT code (168 atoms): 43 s on one H100.", "HSE06 relaxation and single point, in our DFT code (168 atoms): 24 s on one H100.", "the whole cell's rough r²SCAN force constants, by finite differences, in our DFT code, 2 runs (168 atoms): 211 to 214 s each on one H100."]}